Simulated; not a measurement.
{"film": "amorphous Ga–Zn oxide (Ga:Zn = 5:1)", "defect": "an oxygen vacancy", "series": "Oxygen vacancies in amorphous Ga–Zn oxide (Ga:Zn = 5:1), from site to site", "method": "Plane-wave PAW DFT in our DFT code, at the one k-point (¼, ¼, ¼) and at the film's own fixed lattice. r²SCAN found the structures, with the middle of a smooth cutoff at 330 eV in the searches and then at 540 eV. HSE06, DD-PBE0 and HISS are single points at those structures, at 510 eV. DD-PBE0 has 1/ε∞ = 0.309 of exact exchange, by the film's calculated ε∞, and HISS is a double range-separated hybrid. An even number of electrons was relaxed without spin, and then tested for a lower magnetic state in r²SCAN, but in the hybrids only at saddles with a narrow gap. \"HSE06, relaxed\" is no single point, but has each structure converged again in HSE06. At each charge DFT relaxed starting structures about the site, and for a full shell that stayed there a learned potential proposed more. The lowest form at the site was taken, which needn't be the lowest in the cell. Where hops were searched, it then settled, step by step, into any lower minimum that it reaches with its electrons kept, either over less than 0.2 eV or, if that minimum is no hop away, by a way no higher than its lowest hop. Values are for the settled form unless they say otherwise. A vacancy lies at that O site of the perfect film which is left over when all O are matched to those by the least movement, so it can move while trapped electrons stay on some of the same metals. An ionised one often settles at another site, and its main level then includes that move. Annealing, which wasn't done, would let an ionised one find lower sites and the glass close up further about it, and so raise its levels. A hop moves an O or H by over 1.5 Å to another site, or changes what an H is bonded to. It keeps any trapped electrons at every minimum and saddle on its way, and in r²SCAN has a barrier back of at least 0.15 eV. Its barrier is r²SCAN's highest saddle over the start, with no zero-point energy or correction for images. Where it has several, those within 0.1 eV of that one were tested too, and some lower ones, as where its prefactor is large. Its rate adds the waiting time over any of them that lengthens the wait by a quarter or more in some method. An untested one may still be the slowest. A rate is along that one way, and counts no time in any minimum but the start. A hop's end may fall further. A single hop may be undone, so these aren't the activation energies of diffusion. Climbing-image nudged elastic bands (NEBs) ran towards the likeliest neighbouring minima. A saddle was sought at each hump, and any that converged was relaxed down both sides, until saddles, or NEBs with no hump, joined the two ends, or a few rounds had run. The lowest hops found are given, with each sort of end in turn. Rates are from harmonic transition-state theory with quantum modes and no thermal expansion, times Skodje and Truhlar's tunnelling factor for a parabolic barrier. A prefactor is one saddle's rate divided by exp(−barrier/kT), so it includes the zero-point energy, which the barrier leaves out. Every method's rate has r²SCAN's prefactor, in which any other mode within 15 cm⁻¹ of zero counts as 15. The modes are the whole cell's, at the lower cutoff. Structures and charges are r²SCAN's. In, Ga and Zn count as bonded to O within 2.65, 2.35 and 2.5 Å, and to H within 2.45, 2.2 and 2.25. A bond to O is broken or made if it passes that by 0.15 Å on both sides. Coordinates are in Å from the O, the vacant site, the H or the middle of two H.", "film's_making": "The film is modelled by 8 cubic, periodic and stoichiometric cells of 174 atoms, with no surface and no hydrogen of their own. A learned potential cooled each from a melt, at 10 K/ps from 1,900 to 700 K, at no pressure. r²SCAN relaxed the cells to zero pressure, though a cube keeps a shear stress of about 1 GPa, and aged them: it put a vacancy (neutral, and +2) or a proton at each O, or a hydride beside each metal atom, relaxed, undid that and relaxed again, and kept any form that was over 0.04 eV lower with no O–O or metal–metal bond. A wider search can still find lower ones. A sputtered or ALD film isn't made so, and its structure may differ.", "known_errors": "At 34 sites r²SCAN's search was repeated with twice the effort and another seed. Of their 50 lowest barriers, 37 stayed within 0.05 eV. The rest moved by a median of 24%, and three several-fold, mostly as the defect began in another form. At the full cutoff and with opposite finite differences, 12 hops' r²SCAN prefactors moved by 0.08 of a decade (root mean square; 20%), but the harmonic approximation itself wasn't tested. Converged again in cells eight times as large, in r²SCAN at the lower cutoff, 61 barriers moved by 0.10 eV (root mean square; 12% of their mean), and most where the defect rearranges the film widely. Nine more had saddles whose filled level lay over r²SCAN's conduction edge or within 0.3 eV of it, and at least four of those ionised. Even with their electrons kept at the defect, the nine fell by 25% on average (17% in HSE06 at those structures), and two by over 75%. At the same structures, 31 r²SCAN barriers differed in VASP by 0.05 eV (root mean square; 6%). Against the RPA at the same structures, 36 barriers of defects with H were on average 12% lower in r²SCAN, and 7 to 8% in HSE06 and DD-PBE0, while HISS's scattered by 12%. For 24 of bare vacancies, the root mean square difference was 5% in HSE06 and DD-PBE0, 10% in r²SCAN and 14% in HISS. ", "lab_check": "We found no measured barrier or rate that is known to be this defect's, so these values are unchecked. Models of films' anneals and transistors' drift that were built on like calculations have missed their tests against measurements.", "cell": {"atoms": "Ga60 Zn12 O102", "side_Å": 12.8, "film's_density_g/cm³": 5.2}, "site": "cell 8, site 133 (Ga3), an O that was chosen at random, apart from its cell's others", "charges": [{"charge": "+2", "start": {"vacant_O_site_in_the_perfect_film,_which_isn't_the_chosen_one": {"its_metals_(and_how_many_O_each_has)": "Ga at 1.87 Å (4 O), Ga at 1.87 Å (5 O), Ga at 1.94 Å (5 O)", "Bader_charge_e": -1.3, "electron's_potential_energy_over_the_mean_at_O_eV": -0.18}}, "search": "28 relaxations at neighbouring places, 75 NEBs and 92 saddles, after pooling with another search in this cell", "hops": [{"hop": "the vacancy moves", "saddles_on_the_way": 5, "at_the_highest": "a rearrangement on the way", "film's_change": {"furthest_move": "O by 1.54 Å", "move_over_0.5_Å": "9 O, 5 Ga and 2 Zn", "bonds_broken": "7 Ga–O and 1 Zn–O", "bonds_made": "9 Ga–O and 3 Zn–O"}, "saddle": {"its_unstable_mode_moves_most": "Ga", "moving_O's_metals": "Ga at 1.90 Å (5 O), Ga at 1.99 Å (5 O), Ga at 2.17 Å (5 O)", "atoms_within_3.5_Å_of_the_moving_O_xyz": "O 0.00 0.00 0.00; Ga -1.44 0.81 -0.95; Ga 1.29 1.35 0.69; Ga -0.64 -1.69 1.20; Ga -0.19 -1.71 -1.78; O 0.75 2.49 -0.75; O -1.88 -0.93 -1.83; O -0.15 -2.77 -0.30; O 2.72 0.15 0.73; O -2.87 0.34 0.17; O -1.25 -0.50 2.58; Ga 2.79 -1.02 -0.69; O 0.89 1.71 2.45; O -1.19 1.40 -2.73; O 1.76 -2.05 -1.93; O 2.65 0.46 -2.06; O -2.44 -2.35 0.88", "imaginary_wavenumber_cm⁻¹": 64}, "end": {"metals_about_the_emptied_site": "Ga2Zn"}, "end_over_the_start_eV": {"r²SCAN": 0.3, "HSE06": 0.3, "DD-PBE0": 0.31, "HISS": 0.39, "HSE06, relaxed": 0.3}, "barrier_eV": {"r²SCAN": 0.57, "HSE06": 0.63, "DD-PBE0": 0.68, "HISS": 0.79, "HSE06, relaxed": 0.64}, "barrier's_range_across_methods": {"eV": 0.22, "percent_of_their_mean": 34}, "zero-point_change_eV": -0.06, "other_saddles_that_slow_it": [{"over_r²SCAN's_highest_eV": {"r²SCAN": 0.0, "HSE06": -0.06, "DD-PBE0": -0.1, "HISS": -0.19}, "imaginary_wavenumber_cm⁻¹": 76, "zero-point_change_eV": -0.03, "prefactor_THz": {"100 °C": 45.0, "250 °C": 44.0, "400 °C": 43.0}}, {"over_r²SCAN's_highest_eV": {"r²SCAN": -0.11, "HSE06": -0.13, "DD-PBE0": -0.14, "HISS": -0.18}, "imaginary_wavenumber_cm⁻¹": 76, "zero-point_change_eV": -0.05, "prefactor_THz": {"100 °C": 22.0, "250 °C": 18.0, "400 °C": 17.0}}], "rates": {"100 °C": {"prefactor_THz": 72.0, "log10_of_the_rate_per_second": {"r²SCAN": 5.7, "HSE06": 5.2, "DD-PBE0": 4.7, "HISS": 3.1, "HSE06, relaxed": 5.2}, "range_in_decades": 2.6}, "250 °C": {"prefactor_THz": 58.0, "log10_of_the_rate_per_second": {"r²SCAN": 7.8, "HSE06": 7.5, "DD-PBE0": 7.1, "HISS": 6.1, "HSE06, relaxed": 7.4}, "range_in_decades": 1.7}, "400 °C": {"prefactor_THz": 53.0, "log10_of_the_rate_per_second": {"r²SCAN": 9.0, "HSE06": 8.7, "DD-PBE0": 8.5, "HISS": 7.7, "HSE06, relaxed": 8.7}, "range_in_decades": 1.3}}, "notes": ["Its rates count the other saddles given too, while the barrier and the prefactor beside them are those of r²SCAN's highest alone. A height over it is from single points at both saddles, as the search left them, with spin tested only at a narrow gap. Relaxed HSE06 takes HSE06's."]}, {"hop": "the vacancy moves", "saddles_on_the_way": 4, "at_the_highest": "a rearrangement on the way", "film's_change": {"furthest_move": "O by 1.96 Å", "move_over_0.5_Å": "22 O, 12 Ga and 3 Zn", "bonds_broken": "13 Ga–O and 2 Zn–O", "bonds_made": "11 Ga–O and 5 Zn–O"}, "saddle": {"its_unstable_mode_moves_most": "O", "moving_O's_metals": "Ga at 1.83 Å (4 O), Ga at 1.97 Å (5 O)", "atoms_within_3.5_Å_of_the_moving_O_xyz": "O 0.00 0.00 0.00; Ga -0.95 -0.10 1.56; Ga -1.08 0.40 -1.60; Ga 0.93 2.24 -0.42; O -0.86 2.23 -1.05; Ga 0.76 -2.57 0.35; O -1.83 -1.70 1.21; O -0.41 -1.21 -2.49; O -2.72 -0.48 -1.09; O 0.18 -0.69 2.94; O 2.40 -1.73 0.85; O 2.38 1.84 0.77; O 1.63 1.85 -2.10; O 2.55 -0.77 -1.92; Ga -2.27 -2.31 -0.63; O -2.19 1.00 2.37", "imaginary_wavenumber_cm⁻¹": 151}, "end": {"metals_about_the_emptied_site": "Ga2Zn"}, "end_over_the_start_eV": {"r²SCAN": 0.14, "HSE06": 0.1, "DD-PBE0": 0.03, "HISS": -0.06, "HSE06, relaxed": 0.1}, "barrier_eV": {"r²SCAN": 1.0, "HSE06": 1.09, "DD-PBE0": 1.16, "HISS": 1.32, "HSE06, relaxed": 1.09}, "barrier's_range_across_methods": {"eV": 0.33, "percent_of_their_mean": 29}, "zero-point_change_eV": -0.08, "rates": {"100 °C": {"prefactor_THz": 290.0, "log10_of_the_rate_per_second": {"r²SCAN": 1.0, "HSE06": -0.2, "DD-PBE0": -1.2, "HISS": -3.4, "HSE06, relaxed": -0.2}, "range_in_decades": 4.4}, "250 °C": {"prefactor_THz": 210.0, "log10_of_the_rate_per_second": {"r²SCAN": 4.7, "HSE06": 3.9, "DD-PBE0": 3.1, "HISS": 1.6, "HSE06, relaxed": 3.9}, "range_in_decades": 3.1}, "400 °C": {"prefactor_THz": 190.0, "log10_of_the_rate_per_second": {"r²SCAN": 6.8, "HSE06": 6.1, "DD-PBE0": 5.6, "HISS": 4.4, "HSE06, relaxed": 6.1}, "range_in_decades": 2.4}}}, {"hop": "the vacancy moves", "saddles_on_the_way": 5, "film's_change": {"furthest_move": "O by 2.01 Å", "move_over_0.5_Å": "12 O, 5 Ga and 1 Zn", "bonds_broken": "7 Ga–O and 1 Zn–O", "bonds_made": "9 Ga–O and 2 Zn–O"}, "saddle": {"its_unstable_mode_moves_most": "O", "moving_O's_metals": "Ga at 1.77 Å (4 O), Ga at 1.79 Å (4 O)", "atoms_within_3.5_Å_of_the_moving_O_xyz": "O 0.00 0.00 0.00; Ga -0.96 1.48 0.13; Ga 1.04 -1.44 -0.11; O -1.12 1.71 -1.73; O -0.29 -2.65 0.31; Ga -1.45 -0.14 -2.39; O 0.07 2.68 1.09; O 1.61 -1.75 -1.84; O -2.40 0.16 1.82; O 1.96 1.27 -1.99; O 2.46 -1.54 1.11; Ga 1.59 2.29 2.07; O -0.01 0.17 -3.47; Ga 0.43 2.08 -2.77; O 0.23 -1.32 3.23", "imaginary_wavenumber_cm⁻¹": 172}, "end": {"metals_about_the_emptied_site": "Ga3"}, "end_over_the_start_eV": {"r²SCAN": 0.58, "HSE06": 0.6, "DD-PBE0": 0.59, "HISS": 0.6, "HSE06, relaxed": 0.6}, "barrier_eV": {"r²SCAN": 1.26, "HSE06": 1.26, "DD-PBE0": 1.24, "HISS": 1.21, "HSE06, relaxed": 1.26}, "barrier's_range_across_methods": {"eV": 0.05, "percent_of_their_mean": 4}, "zero-point_change_eV": -0.01, "rates": {"100 °C": {"prefactor_THz": 20.0, "log10_of_the_rate_per_second": {"r²SCAN": -3.8, "HSE06": -3.7, "DD-PBE0": -3.4, "HISS": -3.0, "HSE06, relaxed": -3.7}, "range_in_decades": 0.7}, "250 °C": {"prefactor_THz": 22.0, "log10_of_the_rate_per_second": {"r²SCAN": 1.2, "HSE06": 1.2, "DD-PBE0": 1.4, "HISS": 1.7, "HSE06, relaxed": 1.2}, "range_in_decades": 0.5}, "400 °C": {"prefactor_THz": 23.0, "log10_of_the_rate_per_second": {"r²SCAN": 3.9, "HSE06": 3.9, "DD-PBE0": 4.1, "HISS": 4.3, "HSE06, relaxed": 3.9}, "range_in_decades": 0.4}}}]}, {"charge": "0", "start": {"vacant_O_site_in_the_perfect_film": {"its_metals_(and_how_many_O_each_has)": "Ga at 1.89 Å (4 O), Ga at 1.92 Å (5 O), Ga at 1.92 Å (4 O)", "Bader_charge_e": -1.32, "electron's_potential_energy_over_the_mean_at_O_eV": -0.73}, "trapped_electrons": {"of_the_highest_filled_level": "Ga with 3 O has 22% (and gains 0.65 e), Ga with 3 O has 19% (and gains 0.59 e)", "closest_of_those_metals": "Ga–Ga at 2.63 Å, against 3.30 in the perfect film"}}, "search": "15 relaxations at neighbouring places, 27 NEBs and 28 saddles", "ionising": "It can give electrons to the conduction band. In r²SCAN the lowest such way found has its top 0.79 eV over the start. That is only an upper bound, and has no rate, since the band lies well over its true edge at this k-point. That way is lower than any hop that was found at this charge, so in r²SCAN it would probably ionise first.", "hops": [{"hop": "the vacancy moves", "saddles_on_the_way": 1, "film's_change": {"furthest_move": "O by 2.78 Å", "move_over_0.5_Å": "3 O and 1 Ga", "bonds_broken": "2 Ga–O and 1 Zn–O", "bonds_made": "4 Ga–O"}, "saddle": {"its_unstable_mode_moves_most": "O", "moving_O's_metals": "Ga at 1.86 Å (4 O), Ga at 1.90 Å (4 O)", "atoms_within_3.5_Å_of_the_moving_O_xyz": "O 0.00 0.00 0.00; Ga -1.42 0.08 1.20; Ga 1.84 -0.04 0.48; Ga 0.34 -2.14 -0.91; O 1.83 -1.90 0.27; Ga 0.08 2.75 -0.37; O -2.98 -0.20 0.20; O -1.03 -1.08 2.71; O 0.66 -1.54 -2.68; O -1.68 2.59 -1.06; O 3.17 0.71 -0.55; O 2.48 0.29 2.18; O -2.02 1.66 2.04; O -1.65 -2.42 -1.86", "imaginary_wavenumber_cm⁻¹": 240}, "end": {"trapped_electrons": {"of_the_highest_filled_level": "Ga with 3 O has 25% (and gains 0.71 e), Ga with 4 O has 18% (and gains 0.47 e)", "closest_of_those_metals": "Ga–Ga at 2.73 Å, against 3.50 in the perfect film"}, "metals_about_the_emptied_site": "Ga3Zn"}, "end_over_the_start_eV": {"r²SCAN": -0.08, "HSE06": -0.06, "DD-PBE0": -0.01, "HISS": 0.1, "HSE06, relaxed": -0.06}, "barrier_eV": {"r²SCAN": 1.46, "HSE06": 1.84, "DD-PBE0": 2.22, "HISS": 2.66, "HSE06, relaxed": 1.82}, "barrier's_range_across_methods": {"eV": 1.2, "percent_of_their_mean": 60}, "zero-point_change_eV": -0.14, "rates": {"100 °C": {"prefactor_THz": 1300.0, "log10_of_the_rate_per_second": {"DD-PBE0": -14.9}}, "250 °C": {"prefactor_THz": 660.0, "log10_of_the_rate_per_second": {"DD-PBE0": -6.6}}, "400 °C": {"prefactor_THz": 490.0, "log10_of_the_rate_per_second": {"DD-PBE0": -1.9}}}, "notes": ["At the saddle, in r²SCAN, HSE06, HISS and relaxed HSE06, the highest filled level lies over the conduction edge or within 0.3 eV of it, so in a larger cell the band may take its electrons.", "At the saddle, the program warns of gap_may_close in HSE06 and DD-PBE0."]}, {"hop": "the vacancy moves", "saddles_on_the_way": 4, "film's_change": {"furthest_move": "O by 1.89 Å", "move_over_0.5_Å": "6 O, 5 Ga and 1 Zn", "bonds_broken": "6 Ga–O and 1 Zn–O", "bonds_made": "4 Ga–O and 1 Zn–O"}, "saddle": {"its_unstable_mode_moves_most": "O", "moving_O's_metals": "Ga at 1.83 Å (3 O), Ga at 1.86 Å (4 O)", "atoms_within_3.5_Å_of_the_moving_O_xyz": "O 0.00 0.00 0.00; Ga -0.78 -1.19 1.15; Ga 1.47 1.02 0.49; Ga -1.98 1.76 -0.17; O 0.42 -0.84 2.58; O 0.16 -0.09 -2.78; O -0.76 2.33 -1.37; O 1.96 1.69 -1.18; O 0.92 1.97 1.90; Ga 1.93 0.22 -2.32; O -0.35 -3.02 0.77; O 3.08 0.31 1.26; Ga 0.32 0.86 3.23; O -1.94 2.39 1.51; Ga 3.19 -1.25 0.31", "imaginary_wavenumber_cm⁻¹": 162}, "end": {"trapped_electrons": {"of_the_highest_filled_level": "Ga with 3 O has 20% (and gains 0.64 e), Ga with 4 O has 19% (and gains 0.62 e)", "closest_of_those_metals": "Ga–Ga at 2.46 Å, against 3.29 in the perfect film"}, "metals_about_the_emptied_site": "Ga4"}, "end_over_the_start_eV": {"r²SCAN": 1.26, "HSE06": 1.27, "DD-PBE0": 1.28, "HISS": 1.28, "HSE06, relaxed": 1.27}, "barrier_eV": {"r²SCAN": 1.71, "HSE06": 1.77, "DD-PBE0": 1.8, "HISS": 1.84, "HSE06, relaxed": 1.78}, "barrier's_range_across_methods": {"eV": 0.12, "percent_of_their_mean": 7}, "zero-point_change_eV": -0.01, "rates": {"100 °C": {"prefactor_THz": 10.0, "log10_of_the_rate_per_second": {"r²SCAN": -10.1, "HSE06": -10.9, "DD-PBE0": -11.3, "HISS": -11.8, "HSE06, relaxed": -11.0}, "range_in_decades": 1.7}, "250 °C": {"prefactor_THz": 10.0, "log10_of_the_rate_per_second": {"r²SCAN": -3.5, "HSE06": -4.1, "DD-PBE0": -4.4, "HISS": -4.7, "HSE06, relaxed": -4.1}, "range_in_decades": 1.2}, "400 °C": {"prefactor_THz": 10.0, "log10_of_the_rate_per_second": {"r²SCAN": 0.2, "HSE06": -0.3, "DD-PBE0": -0.5, "HISS": -0.7, "HSE06, relaxed": -0.3}, "range_in_decades": 0.9}}}]}], "note_on_the_runs": "A run of rough relaxations has up to four, with the time of all and the steps of the longest.", "run_times": ["rough r²SCAN relaxations of a search, in our DFT code, 14 runs (173 atoms): 275 to 1,364 s each on 4 vCPUs (AMD EPYC, AMD EPYC 9755, Intel Xeon).", "rough r²SCAN bands, with their saddles and descents, in our DFT code, 34 runs (173 atoms): 224 to 7,242 s each on 4 vCPUs (AMD EPYC, Intel Xeon).", "rough r²SCAN bands, with their saddles and descents, in our DFT code, 68 runs (173 atoms): 78 to 2,103 s each on 8 vCPUs (AMD EPYC, AMD EPYC 9755, Intel Xeon).", "r²SCAN saddle search and single point, in our DFT code, 8 runs (173 atoms): 218 to 1,029 s each on 8 vCPUs (AMD EPYC, AMD EPYC 9755, Intel Xeon).", "a rough r²SCAN saddle and its descents, in our DFT code, 4 runs (173 atoms): 383 to 537 s each on 4 vCPUs (AMD EPYC 9755, Intel Xeon).", "single points in HSE06, DD-PBE0, HISS, with the search for lower states, in our DFT code, 10 runs (173 atoms): 37 to 199 s each on one H100.", "HSE06 saddle search and single point, in our DFT code, 5 runs (173 atoms): 23 to 43 s each on one H100.", "r²SCAN relaxation and single point, in our DFT code, 5 runs (173 atoms): 156 to 326 s each on 8 vCPUs (AMD EPYC, AMD EPYC 9755).", "HSE06 relaxation and single point, in our DFT code, 5 runs (173 atoms): 21 to 29 s each on one H100.", "the whole cell's rough r²SCAN force constants, by finite differences, in our DFT code, 8 runs (173 atoms): 165 to 200 s each on one H100.", "the whole cell's rough r²SCAN force constants, by finite differences, in our DFT code, 2 runs (173 atoms): 4,591 to 7,892 s each on 16 vCPUs (AMD EPYC).", "single points in r²SCAN, HSE06, DD-PBE0, HISS, with the search for lower states, in our DFT code, 4 runs (173 atoms): 43 to 57 s each on one H100."]}